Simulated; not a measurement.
{"property": "nucleation of a metal on a surface: a small cluster, flat against heaped", "metal": "Ru", "atoms": 5, "substrate": "TiN(111), with a full layer of O in the places of the next N", "series": ["Ru clusters on TiN(111), with a full layer of O in the places of the next N, by the number of atoms", "Clusters of 5 atoms on TiN(111), with a full layer of O in the places of the next N, by the metal", "Clusters of 5 Ru atoms, by the substrate"], "slab": "The slab was cut from the bulk crystal, with 7 atomic layers, of which 4 are Ti. The lowest 3 are held at the bulk's places. A held layer of O covers its back. Its cell has 108 atoms. The full, ordered layer is an idealised ending.", "method": "Plane-wave PAW DFT, with a dipole correction, a 3×3 k-mesh and 0.15 eV of Gaussian smearing, from which the energies are extrapolated to none. r²SCAN+rVV10 (cutoff 570 eV) chose the structures. RPBE (510 eV) and PBEsol (510 eV) relaxed those again wherever they give a value, with no wider search. All are on r²SCAN+rVV10's lattice. In the DFT code each final energy had a search for lower electronic states with collinear spins, which doesn't try every magnetic order. There is no spin–orbit, zero-point or thermal term, and no vibrations were calculated. The free atom is in each method's lowest state, which needn't be the real atom's.", "search": "The learned potentials PET-MAD-S v1.6.0 and PET-OMat-S v1.0.0 (with D3) and a third one relaxed 470 random, grown and altered starts, and any that split or came within 4.3 Å of its periodic image was dropped. r²SCAN+rVV10 at 450 eV on a 2×2 k-mesh shifted off Γ began to relax 21 of their low structures, and went on with 6, of which 2 had the full settings. A potential also chose some of the relaxations' steps, but every structure here ends on DFT's own forces (at most 0.06 eV/Å, or 0.08 in the other relaxed methods).", "definitions": "A cluster is heaped if an atom sits on top of others, or stands over 1.2 Å above one and clearly further from the slab, so an upright one counts. Any other is called flat, and can be tilted, puckered or even three-dimensional. Either may be a saddle. One under which a bond of the slab has parted counts apart, as reacted. Reactions, alloying and defects weren't searched for. But for their difference, the energies are of the lower of flat and heaped, and a positive binding is a gain.", "known_errors": "This method missed our own marks against measurements. In r²SCAN+rVV10, dimers' binding on metals had a median error of 47% (0.09 eV; always guessing the measured median gives 34%), too strong in 6 of 14, with the right sign in 10 of 11 changes over 0.1 eV. Lone atoms' binding, nearly all on metals, had a median error of 26% (0.53 eV; always guessing the measured median gives 15%), too strong in 21 of 26, with the right sign in 48 of 62 changes over 0.1 eV. Whether the flat cluster of six is the lower gave the observed wetting in 50 of 59 pairs, and wrongly said 'wets' in 9 and 'does not wet' in 0, while guessing that metals alone are wetted gets 50. No nitride, silica or passivated face was among these. A search of twice the effort from another seed, on 25 random pairs of this sort, ended over 0.1 eV lower for 8 of 129 structures and as much higher for 1 (by at most 1.2 eV, or 11% of that one's binding against free atoms). It found 6 forms that the first hadn't, and missed 3. With a denser mesh (and a metal one layer thicker) or a wider sheet, the binding per atom of 12 clusters of four against free atoms moved by at most 0.09 eV (2%). Heaped less flat moved by at most 0.11 eV (10% of its mean size), but for one case whose new search missed the lowest heap, by 2.0 eV.", "doubts": ["Some of these results are doubtful; see the notes after them."], "energies_eV": {"heaped less flat, for the whole cluster (positive if flat is lower)": {"r²SCAN+rVV10": -1.17, "RPBE": -1.47, "PBEsol": -1.02}, "binding per atom, against lone adatoms": {"r²SCAN+rVV10": 0.94, "RPBE": 1.32, "PBEsol": 1.07}, "binding of the last atom, against a lone adatom": {"r²SCAN+rVV10": 1.81, "RPBE": 2.31, "PBEsol": 1.86}, "energy per atom over the bulk metal": {"r²SCAN+rVV10": 2.84, "RPBE": 2.55, "PBEsol": 2.99}, "binding per atom, against free atoms": {"r²SCAN+rVV10": 3.83, "RPBE": 3.42, "PBEsol": 4.78}, "binding against two clusters, of 3 and 2 atoms": {"r²SCAN+rVV10": 3.87, "RPBE": 4.08, "PBEsol": 5.1}}, "agreement_on_the_sign": {"heaped less flat, for the whole cluster (positive if flat is lower)": "all 3 methods agree", "binding per atom, against lone adatoms": "all 3 methods agree"}, "structures_in_r²SCAN+rVV10": {"surface_cell_ang": [[10.35, 0.0], [-5.17, 8.96]], "flat": {"shape": "planar", "raised_atoms": 0, "distances_between_neighbours_ang": [2.26, 2.28, 2.29, 2.34, 2.41, 2.45, 3.22], "each_atom's_nearest_in_the_slab_ang": ["O 1.94", "O 2.08", "O 2.01", "O 2.05", "O 2.09"], "heights_over_the_clean_slab's_highest_atom_but_H_ang": [1.9, 1.88, 1.93, 2.09, 2.15], "largest_move_of_a_slab_atom_but_H_ang": 0.18, "bader_charge_e": 1.69, "atoms'_Hirshfeld_moments_muB": [0.4, -1.0, 0.1, -1.5, 2.4], "moment_of_the_cell_muB": 0.4, "work_function_eV": 4.6, "binding_within_the_cluster_lifted_off_and_frozen_eV": 13.15, "binding_of_that_frozen_cluster_to_the_slab_eV": 4.83, "distance_to_its_periodic_image_ang": 5.9, "atoms_from_its_middle_ang": ["Ru 0.59 1.15 -0.09", "Ru 2.06 -0.56 -0.11", "Ru -1.24 -0.41 -0.06", "Ru 0.34 -2.05 0.10", "Ru -1.75 1.87 0.16"], "nearest_slab_atoms_ang": ["O 0.53 0.96 -2.02", "O -2.05 -0.70 -1.88", "O 0.50 -2.26 -1.93", "O 3.22 -0.67 -1.83", "O -2.05 2.35 -1.85", "Ti 1.43 -0.67 -2.87", "Ti -1.21 0.83 -3.03", "O 0.55 3.81 -1.97", "Ti 1.46 2.39 -3.02", "O 3.13 2.33 -1.97"]}, "heaped": {"shape": "three-dimensional", "raised_atoms": 1, "distances_between_neighbours_ang": [2.27, 2.27, 2.33, 2.39, 2.39, 2.51, 2.51, 2.76, 3.24], "each_atom's_nearest_in_the_slab_ang": ["O 2.06", "O 4.22", "O 2.14", "O 2.03", "O 2.03"], "heights_over_the_clean_slab's_highest_atom_but_H_ang": [1.97, 3.93, 2.07, 2.05, 2.05], "largest_move_of_a_slab_atom_but_H_ang": 0.16, "bader_charge_e": 1.54, "atoms'_Hirshfeld_moments_muB": [0.7, 1.8, 0.9, 1.2, 1.2], "moment_of_the_cell_muB": 6.0, "work_function_eV": 4.03, "binding_within_the_cluster_lifted_off_and_frozen_eV": 14.21, "binding_of_that_frozen_cluster_to_the_slab_eV": 4.94, "distance_to_its_periodic_image_ang": 7.0, "atoms_from_its_middle_ang": ["Ru -0.85 -1.47 -0.44", "Ru 0.12 0.21 1.52", "Ru 0.82 1.43 -0.35", "Ru -1.45 0.72 -0.37", "Ru 1.35 -0.90 -0.37"], "nearest_slab_atoms_ang": ["O 1.38 -0.77 -2.39", "O -1.36 0.81 -2.39", "O -1.33 -2.30 -2.26", "O 1.28 2.22 -2.28", "Ti -0.44 -0.76 -3.37"]}}, "lone_adatom": {"binding_against_the_free_atom_eV": {"r²SCAN+rVV10": 2.89, "RPBE": 2.11, "PBEsol": 3.71}, "in_r²SCAN+rVV10": {"each_atom's_nearest_in_the_slab_ang": ["O 2.10, O 2.10, O 2.10"], "heights_over_the_clean_slab's_highest_atom_but_H_ang": [1.04], "largest_move_of_a_slab_atom_but_H_ang": 0.18, "bader_charge_e": 0.64, "atoms'_Hirshfeld_moments_muB": [2.0], "moment_of_the_cell_muB": 2.1, "work_function_eV": 4.65}}, "free_atom's_unpaired_electrons": {"r²SCAN+rVV10": 4.0, "RPBE": 4.0, "PBEsol": 4.0}, "bulk_metal_cohesive_energy_eV": {"r²SCAN+rVV10": 6.67, "RPBE": 5.98, "PBEsol": 7.77}, "clean_slab_in_r²SCAN+rVV10": {"work_function_eV": 5.64}, "other_runs": "Those of the lone adatom, the clean slab and the other references are in this pair's record of two atoms, and each smaller cluster's in its own.", "notes_on_the_results": {"doubts": ["With 2 Ru a reacted structure lies lower in r²SCAN+rVV10, so the intact ones that the energies use are only metastable."]}, "run_times": ["relaxations with a learned potential, and not DFT, 5 runs (113 atoms): 1 to 17 s each on one shared H100.", "search for a cluster's structures on the learned potential PET-MAD-S v1.6.0 (113 atoms): 715 s on 8 vCPUs (AMD EPYC).", "search for a cluster's structures on the learned potential PET-OMat-S v1.0.0 (113 atoms): 501 s on 8 vCPUs (AMD EPYC).", "r²SCAN+rVV10 points of a first look at a cluster, in the DFT code, 11 runs (113 atoms): 95 to 515 s each on 16 vCPUs (AMD EPYC).", "r²SCAN+rVV10 points of a first look at a cluster (first steps chosen on PET-MAD-S v1.6.0, corrected to them), in the DFT code, 6 runs (113 atoms): 118 to 613 s each on 16 vCPUs (AMD EPYC, Intel Xeon).", "r²SCAN+rVV10 points of a first look at a cluster (first steps chosen on PET-OMat-S v1.0.0, corrected to them), in the DFT code, 4 runs (113 atoms): 155 to 401 s each on 16 vCPUs (AMD EPYC, Intel Xeon).", "r²SCAN+rVV10 points that relax a cluster (first steps chosen on PET-OMat-S v1.0.0, corrected to them), in the DFT code, 3 runs (113 atoms): 66 to 967 s each on 16 vCPUs (AMD EPYC).", "r²SCAN+rVV10 points that relax a cluster, in the DFT code (113 atoms): 283 s on 16 vCPUs (AMD EPYC).", "r²SCAN+rVV10 points that relax a cluster, with the search for lower states (first steps chosen on PET-OMat-S v1.0.0, corrected to them), in the DFT code, 2 runs (113 atoms): 743 to 1,208 s each on 32 vCPUs (AMD EPYC).", "RPBE points that relax a cluster, with the search for lower states (first steps chosen on PET-OMat-S v1.0.0, corrected to them), in the DFT code, 2 runs (113 atoms): 588 to 814 s each on 32 vCPUs (AMD EPYC, Intel Xeon).", "PBEsol points that relax a cluster, with the search for lower states (first steps chosen on PET-OMat-S v1.0.0, corrected to them), in the DFT code, 2 runs (113 atoms): 494 to 889 s each on 32 vCPUs (AMD EPYC).", "r²SCAN+rVV10 single points of a cluster lifted off its slab, with the search for lower states, in the DFT code, 2 runs (5 atoms): 364 to 500 s each on 8 vCPUs (AMD EPYC)."]}